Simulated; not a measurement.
{"material": "Fd-3m TiW(100) [bcc (100)] on P4/nmm LaSF(001)", "family": "metals on semiconductors and insulators", "design": {"substrate": "LaSF", "film": "TiW", "fit": 1}, "method": "One abrupt interface between two stoichiometric slabs in vacuum, at 0 K, with the film strained to the substrate. Indices are on the axes of each space group's standard setting. Each crystal was relaxed beforehand in r²SCAN+rVV10 in VASP. The learned potential PET-MAD ranked its faces and endings, and with D3 chose the arrangement, and but for magnetic metals and some other magnets set the film's thinning and inner displacements and each slab's far face, which DFT holds as they are. r²SCAN+rVV10 in our DFT code (PAW, 480 eV, dipole correction) relaxed up to 6 Å on each side of the interface, and the same atoms of each slab alone, for up to three pairs of endings. The values are those of the pair with the highest work of separation less the cost of its two cuts, which is the potential's less what the bare slabs gain in DFT. Band edges are those of the unstrained bulk crystals in HSE06, plus any spin–orbit shift from r²SCAN in VASP, lined up by the atoms' potentials in each slab's middle, and followed to the interface along any field there.", "check_against_measurements": {"summary": "The barriers were compared with published measurements on 249 pairs, whatever face was measured and with a pair's two barriers related by its measured gap, and were 0.45 eV off for electrons and 0.53 for holes (root mean square), with the largest misses on wide gaps. Their differences between two substrates under one metal beat predicting none, though for electrons only narrowly without the gaps of over 5 eV, but those between two metals on one substrate didn't: they were 0.44 eV off against 0.38, though 70% of those measured at 0.2 eV or more had the right sign. The works were compared with those of 62 pairs, mostly from liquid drops on ceramics or glass and then raised by 28% (the median by which the solid metals' calculated surface energies exceed their liquids' measured surface tensions), and were 0.76 J/m² too high on average, most of all on nitrides, SiC and diamond, and their differences were worse than predicting none (1.04 against 0.54 J/m²). The dipole is unchecked. Where two metals' barriers were calculated to differ by 0.65 eV or more, the measured difference was typically a third of that, so a ranking of metals is the calculation's, and may not hold in real contacts. The 25 electron barriers that were calculated at 0.6 eV or less, with 1.5 eV or more for holes, were 0.5 eV too low on average. About a fifth of the library was added after this comparison: most of its magnets, ordered alloys and semimetals, every crystal of over 24 atoms, and those with Pr, Nd or a noble gas. Eleven electron barriers with those metals, seven of them Cr's, were then 0.77 eV off, or 0.43 without Cr on BN, which was 2.2 eV too low. Three more were stopped unfinished.", "properties": {"electron barrier": {"bar": "missed, with an error in a change of substrate of 0.63 eV, against a bar of 0.40 and 1.31 for predicting no change", "least_change_taken_as_resolved": "0.65 eV"}, "hole barrier": {"bar": "missed, with an error in a change of substrate of 0.80 eV, against a bar of 0.40 and 1.71 for predicting no change", "least_change_taken_as_resolved": "0.8 eV"}}, "failed": {"a barrier's change between two metals on one substrate": "an error of 0.44 eV, against a bar of 0.40 and 0.38 for predicting no change", "work of separation": "an error in a change of 1.04 J/m², against a bar of 0.45 and 0.54 for predicting no change"}}, "known_limit": "Against measurements of liquid metals on crystals with a gap, this method's works of separation did worse than predicting no change. They are those of ideal, clean faces, and can be many times the measured ones, above all on diamond, SiC and nitrides.", "warnings": ["TiW is a small ordered cell, which stands for a crystal whose mixed atoms are usually disordered.", "Nothing tests how far the two crystals would react in time, or whether this interface could be grown. Other faces, endings or oxygen contents can give very different values."], "caution": "Some of these results are doubtful; see the notes after them.", "substrate": {"formula": "LaSF", "space_group": "P4/nmm", "lattice_lengths_A": [4.039, 4.039, 6.932], "face": "(001)", "cells_in_the_ending": 1, "outer_planes_before_relaxing": "S, La at 0.8 Å, F₂ at 2.4 Å", "on_the_relaxed_bare_face": "each element's outermost atom lies at a depth of 0.0 Å for S, 0.9 Å for La and 2.5 Å for F", "hse06_gap_eV": 2.35, "r2scan_rvv10_gap_without_spin_orbit_coupling_eV": 1.82, "spin_orbit_coupling_included": true, "bare_ionisation_energy_eV": 7.01, "bare_electron_affinity_eV": 4.66}, "film": {"formula": "TiW", "space_group": "Fd-3m", "lattice_lengths_A": [6.341, 6.341, 6.341], "face": "(100)", "cells_in_the_ending": 1, "outer_planes_before_relaxing": "TiW, TiW at 1.6 Å", "on_the_relaxed_bare_face": "each element's outermost atom lies at a depth of 0.0 Å for Ti and 0.3 Å for W", "note": "The lattice lengths are the unstrained crystal's, and the bare levels the strained film's.", "bare_work_function_eV": 3.8}, "fit": "4 cells of TiW(100) on 5 of LaSF(001), with [01-1] along [120], in 81.6 Å² and 154 atoms; the film is strained by +0.7% and +0.7% in the plane and −0.9% along its normal", "values": {"electron_barrier_eV": -0.29, "hole_barrier_eV": 2.64, "work_of_separation_J_per_m2": 1.64, "shortest_distance_across_A": 2.39, "interface_dipole_eV": -0.57}, "standard_errors": {"electron_barrier_eV": 0.29, "hole_barrier_eV": 0.29, "interface_dipole_eV": 0.29}, "definitions": {"electron_barrier_eV": "The substrate's conduction edge less the Fermi level.", "hole_barrier_eV": "The Fermi level less the substrate's valence edge.", "work_of_separation_J_per_m2": "The energy to part the interface into two relaxed slabs, with the film still strained.", "shortest_distance_across_A": "The shortest distance between an atom of the substrate and one of the film.", "interface_dipole_eV": "How far joining raises the film's levels against the substrate's, from where a common vacuum level puts them.", "standard_errors": "Rough allowances for tied endings, a field in a slab, charge in r²SCAN's bands or a semimetal's gap on the k-mesh. They aren't statistical, and leave out the method's own error."}, "search": ["the learned potential PET-MAD, with D3's dispersion, relaxed 32 placings, and has a work of separation of 1.99 J/m² for this one", "LaSF ends, before relaxing and in one cell of its face, in S, La at 0.8 Å, F₂ at 2.4 Å", "TiW ends, before relaxing and in one cell of its face, in TiW, TiW at 1.6 Å", "TiW's indices are on its ordered cell's axes, and its (100) is the (100) face of its parent bcc"], "other_endings": [], "bonding": "shortest distance across 2.39 Å (Ti–S, the film's atom first); contacts within 1.17 times their covalent radii and 0.7 Å of both atoms' shortest: Ti–S 8.6 per nm² at 2.39–2.86 Å, W–S 6.1 per nm² at 2.46–2.94 Å, Ti–La 3.7 per nm² at 3.27–4.22 Å, W–La 2.5 per nm² at 3.35 Å", "structure": {"cell_A": [[4.039, 8.077, 0.0], [-8.077, 4.039, 0.0], [0.0, 0.0, 46.08]], "symbols": "S La F F La S S La F F La S S La F F La S S La F F La S S La F F La S S La F F La S S La F F La S S La F F La S S La F F La S S La F F La S S La F F La S S La F F La S S La F F La S S La F F La S S La F F La S Ti W Ti W Ti W Ti W Ti W Ti W Ti W Ti W Ti W Ti W Ti W Ti W Ti W Ti W Ti W Ti W Ti W Ti W Ti W Ti W Ti W Ti W Ti W Ti W Ti W Ti W Ti W Ti W Ti W Ti W Ti W Ti W", "substrate_atoms": 90, "positions_from_the_learned_potential_A": [[-2.02, 4.04, 7.09], [-4.03, 6.05, 7.99], [-4.03, 4.03, 9.6], [-2.02, 6.05, 9.6], [-2.02, 4.04, 11.21], [-4.04, 6.06, 12.03], [-2.02, 4.04, 14.14], [-4.04, 6.06, 14.96], [-4.04, 4.04, 16.55], [-2.02, 6.06, 16.55], [-2.02, 4.04, 18.14], [-4.04, 6.06, 18.96], [-2.02, 4.04, 21.07], [-4.04, 6.06, 21.81], [-4.07, 4.08, 23.55], [-2.09, 6.05, 23.53], [-2.04, 3.99, 24.97], [-4.05, 6.05, 26.63], [-2.02, 8.08, 7.09], [-4.03, 10.09, 7.99], [-4.03, 8.07, 9.6], [-2.02, 10.09, 9.6], [-2.02, 8.08, 11.21], [-4.04, 10.1, 12.03], [-2.02, 8.08, 14.14], [-4.04, 10.1, 14.96], [-4.04, 8.08, 16.55], [-2.02, 10.1, 16.55], [-2.02, 8.08, 18.14], [-4.04, 10.1, 18.96], [-2.02, 8.08, 21.07], [-4.05, 10.1, 21.83], [-4.0, 8.02, 23.55], [-2.02, 10.1, 23.47], [-1.94, 8.08, 24.98], [-3.95, 9.96, 26.02], [-6.06, 4.04, 7.09], [0.0, 2.01, 7.99], [-4.03, 12.11, 9.6], [-6.06, 6.05, 9.6], [-6.06, 4.04, 11.21], [-0.0, 2.02, 12.03], [-6.06, 4.04, 14.14], [-0.0, 2.02, 14.96], [0.0, 0.0, 16.55], [-6.06, 6.06, 16.55], [-6.06, 4.04, 18.14], [-0.0, 2.02, 18.96], [-6.06, 4.04, 21.07], [-0.01, 2.01, 21.83], [3.99, 8.06, 23.56], [-5.99, 6.07, 23.53], [-6.13, 4.04, 24.98], [0.17, 2.12, 25.96], [-6.06, 8.08, 7.09], [0.0, 6.05, 7.99], [0.01, 4.03, 9.6], [2.02, 6.05, 9.6], [-6.06, 8.08, 11.21], [0.0, 6.06, 12.03], [2.02, 4.04, 14.14], [0.0, 6.06, 14.96], [-0.0, 4.04, 16.55], [2.02, 6.06, 16.55], [2.02, 4.04, 18.14], [0.0, 6.06, 18.96], [2.02, 4.04, 21.07], [0.01, 6.06, 21.83], [0.0, 4.03, 23.45], [2.02, 6.11, 23.55], [2.04, 4.08, 24.96], [-0.16, 5.96, 25.95], [2.02, 8.08, 7.09], [0.0, 10.09, 7.99], [0.01, 8.07, 9.6], [-2.02, 2.02, 9.6], [2.02, 8.08, 11.21], [0.0, 10.1, 12.03], [2.02, 8.08, 14.14], [0.0, 10.1, 14.96], [-0.0, 8.08, 16.55], [-2.02, 2.02, 16.55], [2.02, 8.08, 18.14], [0.0, 10.1, 18.96], [2.02, 8.08, 21.07], [0.01, 10.09, 21.83], [0.06, 8.09, 23.56], [-2.01, 1.97, 23.56], [2.02, 8.08, 25.24], [-4.13, 2.15, 26.02], [-5.06, 9.08, 38.99], [2.01, 8.07, 38.75], [-4.05, 11.1, 37.43], [1.0, 6.05, 37.41], [2.01, 8.07, 35.85], [-5.06, 9.08, 35.81], [1.0, 6.05, 34.26], [-4.05, 11.1, 34.26], [-5.06, 9.07, 32.7], [2.01, 8.07, 32.7], [-4.06, 11.12, 31.11], [1.0, 6.05, 31.13], [2.01, 8.07, 29.43], [-5.08, 9.04, 29.57], [0.95, 5.86, 28.04], [-4.02, 11.03, 28.23], [-7.08, 5.04, 38.99], [-0.01, 4.03, 38.75], [-6.07, 7.06, 37.43], [-1.02, 2.01, 37.41], [-0.01, 4.03, 35.85], [-7.08, 5.04, 35.81], [-1.02, 2.01, 34.26], [-6.07, 7.06, 34.26], [-7.07, 5.04, 32.71], [-0.01, 4.03, 32.7], [-6.06, 7.0, 31.09], [-1.02, 2.01, 31.13], [-0.01, 4.03, 29.6], [-7.05, 5.01, 29.55], [-0.96, 2.2, 28.04], [-6.1, 6.91, 28.05], [-1.02, 7.06, 38.99], [-2.03, 10.09, 38.75], [-0.01, 9.08, 37.43], [-3.04, 8.07, 37.41], [-2.03, 10.09, 35.85], [-1.02, 7.06, 35.81], [-3.04, 8.07, 34.26], [-0.01, 9.08, 34.26], [-1.02, 7.06, 32.71], [-2.03, 10.09, 32.7], [0.0, 9.06, 31.11], [-3.07, 8.06, 31.13], [-2.03, 10.08, 29.55], [-1.05, 7.09, 29.55], [-3.3, 8.19, 27.88], [-0.03, 9.15, 28.23], [-3.04, 3.02, 38.99], [-4.05, 6.05, 38.75], [-2.03, 5.04, 37.43], [-5.06, 4.03, 37.41], [-4.05, 6.05, 35.85], [-3.04, 3.02, 35.81], [-5.06, 4.03, 34.26], [-2.03, 5.04, 34.26], [-3.03, 3.03, 32.7], [-4.05, 6.05, 32.7], [-2.04, 5.1, 31.09], [-5.03, 4.03, 31.13], [-4.05, 6.05, 29.5], [-3.01, 3.06, 29.57], [-4.81, 3.92, 27.89], [-2.0, 5.19, 28.06]], "relaxed_positions_A": [[-2.02, 4.04, 7.09], [-4.03, 6.05, 7.99], [-4.03, 4.03, 9.6], [-2.02, 6.05, 9.6], [-2.02, 4.04, 11.21], [-4.04, 6.06, 12.03], [-2.02, 4.04, 14.14], [-4.04, 6.06, 14.96], [-4.04, 4.04, 16.55], [-2.02, 6.06, 16.55], [-2.02, 4.04, 18.14], [-4.04, 6.06, 18.96], [-2.02, 4.04, 21.07], [-4.04, 6.06, 21.81], [-4.06, 4.08, 23.54], [-2.08, 6.05, 23.53], [-2.04, 4.01, 24.99], [-4.05, 6.05, 26.67], [-2.02, 8.08, 7.09], [-4.03, 10.09, 7.99], [-4.03, 8.07, 9.6], [-2.02, 10.09, 9.6], [-2.02, 8.08, 11.21], [-4.04, 10.1, 12.03], [-2.02, 8.08, 14.14], [-4.04, 10.1, 14.96], [-4.04, 8.08, 16.55], [-2.02, 10.1, 16.55], [-2.02, 8.08, 18.14], [-4.04, 10.1, 18.96], [-2.02, 8.08, 21.07], [-4.04, 10.1, 21.83], [-4.0, 8.03, 23.54], [-2.02, 10.1, 23.44], [-1.93, 8.07, 24.98], [-3.92, 9.99, 26.0], [-6.06, 4.04, 7.09], [0.0, 2.01, 7.99], [-4.03, 12.11, 9.6], [-6.06, 6.05, 9.6], [-6.06, 4.04, 11.21], [0.0, 2.02, 12.03], [-6.06, 4.04, 14.14], [0.0, 2.02, 14.96], [0.0, 0.0, 16.55], [-6.06, 6.06, 16.55], [-6.06, 4.04, 18.14], [0.0, 2.02, 18.96], [-6.06, 4.04, 21.07], [-0.01, 2.02, 21.84], [3.98, 8.07, 23.54], [-6.0, 6.07, 23.53], [-6.13, 4.05, 24.98], [0.11, 2.14, 25.94], [-6.06, 8.08, 7.09], [0.0, 6.05, 7.99], [0.01, 4.03, 9.6], [2.02, 6.05, 9.6], [-6.06, 8.08, 11.21], [0.0, 6.06, 12.03], [2.02, 4.04, 14.14], [0.0, 6.06, 14.96], [0.0, 4.04, 16.55], [2.02, 6.06, 16.55], [2.02, 4.04, 18.14], [0.0, 6.06, 18.96], [2.02, 4.04, 21.07], [0.01, 6.06, 21.84], [0.0, 4.04, 23.42], [2.03, 6.1, 23.53], [2.05, 4.07, 24.97], [-0.06, 5.97, 25.89], [2.02, 8.08, 7.09], [0.0, 10.09, 7.99], [0.01, 8.07, 9.6], [-2.02, 2.02, 9.6], [2.02, 8.08, 11.21], [0.0, 10.1, 12.03], [2.02, 8.08, 14.14], [0.0, 10.1, 14.96], [0.0, 8.08, 16.55], [-2.02, 2.02, 16.55], [2.02, 8.08, 18.14], [0.0, 10.1, 18.96], [2.02, 8.08, 21.07], [0.01, 10.09, 21.84], [0.06, 8.1, 23.54], [-2.02, 1.98, 23.55], [2.02, 8.08, 25.2], [-4.15, 2.12, 26.0], [-5.07, 9.07, 39.02], [2.0, 8.07, 38.77], [-4.06, 11.09, 37.46], [0.99, 6.05, 37.44], [2.0, 8.07, 35.88], [-5.07, 9.07, 35.84], [0.99, 6.05, 34.28], [-4.06, 11.1, 34.28], [-5.07, 9.06, 32.74], [2.0, 8.07, 32.76], [-4.06, 11.12, 31.15], [0.99, 6.05, 31.15], [2.0, 8.07, 29.42], [-5.11, 9.06, 29.62], [0.9, 5.86, 28.08], [-4.01, 11.02, 28.23], [-7.09, 5.03, 39.02], [-0.02, 4.03, 38.77], [-6.08, 7.05, 37.46], [-1.03, 2.01, 37.44], [-0.02, 4.03, 35.88], [-7.09, 5.04, 35.84], [-1.03, 2.01, 34.28], [-6.08, 7.06, 34.28], [-7.09, 5.04, 32.73], [-0.02, 4.03, 32.76], [-6.08, 7.01, 31.12], [-1.03, 2.0, 31.15], [-0.02, 4.02, 29.64], [-7.07, 4.97, 29.58], [-0.95, 2.2, 28.08], [-6.12, 6.92, 28.1], [-1.03, 7.05, 39.02], [-2.04, 10.09, 38.77], [-0.02, 9.07, 37.46], [-3.05, 8.07, 37.44], [-2.04, 10.09, 35.88], [-1.03, 7.06, 35.84], [-3.05, 8.07, 34.28], [-0.02, 9.08, 34.28], [-1.03, 7.06, 32.74], [-2.04, 10.09, 32.76], [-0.01, 9.05, 31.15], [-3.07, 8.06, 31.14], [-2.04, 10.09, 29.59], [-1.04, 7.12, 29.58], [-3.35, 8.24, 27.94], [-0.06, 9.15, 28.23], [-3.05, 3.02, 39.02], [-4.06, 6.05, 38.77], [-2.04, 5.04, 37.46], [-5.07, 4.03, 37.44], [-4.06, 6.05, 35.88], [-3.05, 3.02, 35.84], [-5.07, 4.03, 34.28], [-2.04, 5.04, 34.28], [-3.04, 3.03, 32.74], [-4.06, 6.05, 32.73], [-2.03, 5.09, 31.13], [-5.05, 4.04, 31.15], [-4.06, 6.05, 29.53], [-3.01, 3.04, 29.63], [-4.76, 3.85, 27.94], [-2.03, 5.16, 28.14]], "largest_force_eV_per_A": 0.051}, "notes_on_the_results": {"warnings": ["The Fermi level has reached r²SCAN's own conduction band, whose carriers hold it back, so the barriers are less sure. The edges are read just behind the relaxed atoms.", "A negative barrier's size isn't reliable, since the edges were corrected after the charge had settled, and the k-mesh misses the band's extremum. It means that there is little or no barrier, and that the other is about the gap."]}, "run_times": ["structure search with the learned potential PET-MAD and D3 (154 atoms): 247 s on 16 vCPUs (AMD EPYC).", "r²SCAN+rVV10 potentials and edges of a bulk crystal in our DFT code (6 atoms): 9 s on 16 vCPUs (Intel Xeon).", "HSE06 band edges of a bulk crystal in our DFT code (6 atoms): 19 s on 16 vCPUs (Intel Xeon).", "r²SCAN+rVV10 relaxation of a slab in our DFT code, 3 runs (64 to 154 atoms): 37 to 817 s each on 16 vCPUs (AMD EPYC, Intel Xeon).", "r²SCAN+rVV10 single point of a slab in our DFT code (154 atoms): 319 s on 60 vCPUs (Intel Xeon).", "r²SCAN+rVV10 single point of a slab in our DFT code, 2 runs (64 to 90 atoms): 41 to 93 s each on 16 vCPUs (AMD EPYC, Intel Xeon)."]}